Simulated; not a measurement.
{"series": "Pairs of B on a site of Si with a defect on a site of Si in 4H-SiC, at the charge -1", "what_changes": "the partner", "about": "These values are gathered from the members' own records, and the series may have further members that aren't given here. A pair of members is compared in the methods that have both. The methods disagree on it if two put it in opposite orders, each by more than any stated margin, and it's otherwise too close to tell if one is within that margin. Signs are counted likewise. A percentage is null where the mean size is within the margin. Agreement between methods doesn't show that they're right.", "quantities": [{"quantity": "the relaxation volume with the Fermi level tied to the valence band's edge, in Å³", "methods_and_checks": ["Plane-wave PAW DFT, from supercells' stresses, with each method on its own lattice. Against measurements, and as a share of their mean size, HSE06 missed the volumes of 12 dopants in Si, Ge, GaAs and diamond by 20% on average, the pressure shifts of 16 levels in Si, Ge, GaAs and InP by 19%, and the traceless dipoles of 6 defects in Si and diamond by 26%, with every clear sign right. Most of those levels' shifts are largely the band's own. No other host was checked, and so no oxide or nitride."], "members": [{"member": "Al on a site of Si", "HSE06": 0.2, "DD-r²SCAN": 0.4, "r²SCAN": -0.1}, {"member": "B on a site of Si", "HSE06": -10.2, "DD-r²SCAN": -9.8, "r²SCAN": -10.3}, {"member": "Be on a site of Si", "HSE06": -5.8, "DD-r²SCAN": -5.5, "r²SCAN": -5.9}, {"member": "C on a site of Si", "note": "In the search this pair lay above its separated parts at every Fermi level, so it isn't bound, and would last only while they can't move.", "HSE06": -16.1, "DD-r²SCAN": -15.6, "r²SCAN": -15.8}, {"member": "Ga on a site of Si", "HSE06": -1.9, "DD-r²SCAN": -1.8, "r²SCAN": -2.1}, {"member": "Mg on a site of Si", "HSE06": 0.9, "DD-r²SCAN": 1.1, "r²SCAN": 0.9}, {"member": "Sc on a site of Si", "HSE06": 2.4, "DD-r²SCAN": 2.6, "r²SCAN": 2.5}, {"member": "a vacancy of Si", "HSE06": -2.8, "DD-r²SCAN": -2.6, "r²SCAN": -3.1}, {"member": "vanadium on a site of Si", "HSE06": -2.7, "DD-r²SCAN": -2.4, "r²SCAN": -2.6}], "agreement": {"margin": 0.7, "all methods": {"on_each_member's_sign": {"agree": 8, "disagree": 0, "too_close_to_tell": 1}, "on_each_pair's_order": {"agree": 33, "disagree": 0, "too_close_to_tell": 3}}, "DD-r²SCAN against HSE06": {"on_each_member's_sign": {"agree": 8, "disagree": 0, "too_close_to_tell": 1}, "on_each_pair's_order": {"agree": 33, "disagree": 0, "too_close_to_tell": 3}, "mean_difference": 0.267, "mean_absolute_difference_as_percent_of_the_mean_size": 5.6, "mean_absolute_difference_in_changes_between_members_as_percent_of_their_mean_size": 2.1}, "r²SCAN against HSE06": {"on_each_member's_sign": {"agree": 8, "disagree": 0, "too_close_to_tell": 1}, "on_each_pair's_order": {"agree": 33, "disagree": 0, "too_close_to_tell": 3}, "mean_difference": -0.0556, "mean_absolute_difference_as_percent_of_the_mean_size": 3.5, "mean_absolute_difference_in_changes_between_members_as_percent_of_their_mean_size": 3.6}}}]}